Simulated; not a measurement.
{"title": "Ordered monolayers of R–Si(OH)₃ (R = 1H,1H,2H,2H-perfluorodecyl) on Si(111), with one OH on each top Si atom", "method": "Plane-wave PAW DFT in VASP 6.6.1, at 0 K with no vibrations. rev-vdW-DF2 relaxed the structures, and r²SCAN+rVV10, optB88-vdW and BEEF-vdW are single points on those. The three vdW-DFs use VASP's recommended PAW datasets at 500 eV, and r²SCAN+rVV10 harder ones at 600 eV. The single points have real-space projectors, a dipole correction and on a metal a finer mesh of k-points than the relaxations. Smearing is Gaussian, of 0.15 eV on a metal and otherwise 0.03, and energies are extrapolated to none. At each density, rigid molecules with extended chains were packed from random starts, the learned potential PET-MAD-S with D3 relaxed and varied the best of those, and DFT relaxed the lowest few. The free molecule is the lowest of up to four conformers, with its chain extended.", "known_errors": "This kind of calculation missed our marks against measured monolayers, each of which was compared at its measured density, or else at the one with the lowest energy per molecule. For 33 layers the change of work function was off by 0.5 to 0.6 eV (69 to 87%, by the functional), mostly too negative, which is about as poor as guessing one value. Only 8 of those were measured from a clean face, and there rev-vdW-DF2 was off by 0.4 eV (56%). The tilts of 22 were off by 23° (109%), mostly too large. The thicknesses of 13 were off by 18%, and the densities of 18 by 19%, both mostly too small. The energies are unchecked. A second, harder search of 55 random layers found a packing over 0.1 eV lower for 3 of them, by up to 0.3 eV (16%). It moved their changes of work function, which depend strongly on the packing, by about 0.14 eV (12%) on average, and by up to 1.6 eV. Finer k-points moved 16 layers' energies by at most 0.02 eV (0.3% on average). The layer is a perfect crystal with at most three molecules in its cell, on a flat face. So small a cell can space the heads unevenly, which overstates a layer's crowding. A real layer has disordered chains, domains and pinholes, and may rebuild the face, as thiolates do on Cu, Ag and Au by binding adatoms. The search started from the stated form of the head, with acidic protons free to move, so another form may be lower. No barrier to forming the layer, or to its falling apart, was calculated. The energies leave out the entropy that a gas loses on binding, and any solvent, so they don't by themselves say which density forms. Its silanols aren't condensed with each other, as a real silane layer's partly are.", "face": {"name": "Si(111), with one OH on each top Si atom", "made": "The slab was cut from the bulk crystal, with 3 bilayers and an H-capped back. The lowest bilayer and its H are held. The best arrangements from annealing with the learned potential PET-MAD-S were at most 0.01 eV lower in DFT. It keeps the lattice constants of r²SCAN+rVV10, and was relaxed again in each layer's own cell.", "caveat": "The full, ordered layer is an idealised ending."}, "molecule": {"formula": "C₁₀H₇F₁₇O₃Si", "smiles": "O[Si](O)(O)CCC(F)(F)C(F)(F)C(F)(F)C(F)(F)C(F)(F)C(F)(F)C(F)(F)C(F)(F)F", "R": "1H,1H,2H,2H-perfluorodecyl"}, "equation": "O–H* + R–Si(OH)₃ → O–Si(OH)₂R* + H₂O", "notation": "* marks what is on the face, and a negative energy is downhill from the clean face and the gas. A tilt is from the face's normal, and the thickness runs from the clean face's highest atom to each molecule's highest, both other than H, and is averaged over the cell's molecules. The change of work function is that of the vacuum level over the face, against that under the slab. It leaves out band bending.", "layers": [{"molecules_per_nm²": 3.13, "area_per_molecule_Å²": 32.0, "molecules_in_the_cell": 2, "k_points": "2×3", "energy_of_the_equation_per_molecule_eV": {"rev-vdW-DF2": -1.67, "r²SCAN+rVV10": -1.81, "optB88-vdW": -2.2, "BEEF-vdW": -1.49}, "energy_per_area_in_rev-vdW-DF2_eV_per_nm²": -5.2, "change_of_work_function_eV": {"rev-vdW-DF2": 0.92, "r²SCAN+rVV10": 0.97, "optB88-vdW": 0.92, "BEEF-vdW": 0.91}, "tilt_of_each_tail_degrees": [38, 33], "thickness_Å": 13.1, "gauche_bonds_within_the_cell's_tails": 0, "each_molecule's_bonds_to_the_face_Å": ["Si–O 1.63", "Si–O 1.64"], "packings_relaxed_with_the_potential": 80, "DFT's_other_packings_above_it_eV_per_molecule": [0.01, 0.1]}, {"molecules_per_nm²": 2.61, "area_per_molecule_Å²": 38.4, "molecules_in_the_cell": 1, "k_points": "3×3", "energy_of_the_equation_per_molecule_eV": {"rev-vdW-DF2": -1.65, "r²SCAN+rVV10": -1.76, "optB88-vdW": -2.18, "BEEF-vdW": -1.5}, "energy_per_area_in_rev-vdW-DF2_eV_per_nm²": -4.3, "change_of_work_function_eV": {"rev-vdW-DF2": 0.38, "r²SCAN+rVV10": 0.42, "optB88-vdW": 0.38, "BEEF-vdW": 0.38}, "tilt_of_each_tail_degrees": [48], "thickness_Å": 11.4, "gauche_bonds_within_the_cell's_tails": 0, "each_molecule's_bonds_to_the_face_Å": ["Si–O 1.62"], "packings_relaxed_with_the_potential": 64, "DFT's_other_packings_above_it_eV_per_molecule": [0.01, 0.02]}, {"molecules_per_nm²": 2.23, "area_per_molecule_Å²": 44.8, "molecules_in_the_cell": 2, "k_points": "1×3", "energy_of_the_equation_per_molecule_eV": {"rev-vdW-DF2": -1.68, "r²SCAN+rVV10": -1.78, "optB88-vdW": -2.16, "BEEF-vdW": -1.51}, "energy_per_area_in_rev-vdW-DF2_eV_per_nm²": -3.8, "change_of_work_function_eV": {"rev-vdW-DF2": 0.55, "r²SCAN+rVV10": 0.58, "optB88-vdW": 0.55, "BEEF-vdW": 0.53}, "tilt_of_each_tail_degrees": [58, 51], "thickness_Å": 10.5, "gauche_bonds_within_the_cell's_tails": 0, "each_molecule's_bonds_to_the_face_Å": ["Si–O 1.65", "Si–O 1.63"], "packings_relaxed_with_the_potential": 80, "DFT's_other_packings_above_it_eV_per_molecule": [0.02, 0.21]}], "between_the_densities": {"molecules_per_nm²_with_the_lowest_energy_per_molecule": {"rev-vdW-DF2": 2.23, "r²SCAN+rVV10": 3.13, "optB88-vdW": 3.13, "BEEF-vdW": 2.23}, "one_density_is_within_0.05_eV_of_the_lowest_in_every_method": true, "energy_of_each_added_molecule_eV": {"from 2.23 to 2.61 per nm²": {"rev-vdW-DF2": -1.5, "r²SCAN+rVV10": -1.7, "optB88-vdW": -2.3, "BEEF-vdW": -1.5}, "from 2.61 to 3.13 per nm²": {"rev-vdW-DF2": -1.7, "r²SCAN+rVV10": -2.0, "optB88-vdW": -2.3, "BEEF-vdW": -1.4}}, "note": "An added molecule's energy is a small difference between two layers, which magnifies their errors several times."}, "structure_of_one_layer": {"molecules_per_nm²": 3.13, "cell_Å": [[-7.687, 6.657, 0.0], [-5.766, -3.329, 0.0], [0.0, 0.0, 48.0]], "atoms_Å": ["Si -5.77 1.11 2.50 held", "H -5.77 1.11 1.00 held", "Si -7.69 0.00 3.28 held", "Si -3.85 0.01 5.64", "Si -5.77 -1.12 6.43", "Si -9.58 5.54 8.74", "Si -11.49 4.44 9.53", "O -11.34 4.47 11.19", "Si -3.84 -2.22 2.50 held", "H -3.84 -2.22 1.00 held", "Si 0.00 0.00 3.28 held", "Si -9.61 3.32 5.63", "Si -11.53 2.21 6.43", "Si -7.68 2.23 8.80", "Si -9.61 1.16 9.60", "O -9.59 1.31 11.27", "Si -1.92 1.11 2.50 held", "H -1.92 1.11 1.00 held", "Si -3.84 0.00 3.28 held", "Si -5.76 -3.33 5.63", "Si -1.92 -1.11 6.40", "Si -11.55 2.21 8.80", "Si -7.69 4.43 9.62", "O -7.73 4.33 11.28", "H -7.53 5.14 11.83", "Si -7.69 4.44 2.50 held", "H -7.69 4.44 1.00 held", "Si -9.61 3.33 3.28 held", "Si -5.77 3.33 5.64", "Si -7.69 2.22 6.44", "Si -3.85 2.24 8.83", "Si -5.78 1.08 9.56", "O -5.80 0.97 11.25", "H -5.14 1.55 11.75", "Si -9.61 1.11 2.50 held", "H -9.61 1.11 1.00 held", "Si -5.77 3.33 3.28 held", "Si -7.69 0.00 5.64", "Si -3.85 2.23 6.46", "Si -5.76 -1.13 8.79", "Si -1.93 1.08 9.55", "O -2.00 1.00 11.24", "H -6.95 -2.03 11.77", "Si -9.55 0.53 12.70", "O -10.94 0.95 13.51", "O -9.66 -1.10 12.46", "C -8.09 0.99 13.76", "C -8.30 2.31 14.53", "C -7.40 2.41 15.75", "F -7.61 1.35 16.61", "F -6.05 2.34 15.37", "C -7.59 3.72 16.56", "F -7.03 4.74 15.82", "F -8.93 3.96 16.67", "C -6.98 3.73 18.00", "F -7.88 3.15 18.84", "F -5.83 3.00 18.01", "C -6.65 5.17 18.54", "F -7.65 6.02 18.17", "F -5.48 5.59 17.96", "C -6.49 5.23 20.10", "F -5.74 4.16 20.49", "F -7.73 5.13 20.66", "C -5.81 6.54 20.62", "F -4.48 6.50 20.33", "F -6.37 7.61 19.98", "C -5.98 6.76 22.16", "F -5.71 5.59 22.82", "F -7.26 7.13 22.43", "C -5.04 7.86 22.77", "F -5.40 8.08 24.05", "F -3.75 7.47 22.74", "F -5.17 9.02 22.07", "H -11.23 0.35 14.22", "H -8.89 -1.60 12.02", "H -7.96 0.15 14.47", "H -7.18 1.05 13.15", "H -9.34 2.39 14.91", "H -8.11 3.18 13.88", "Si -4.38 -2.18 12.65", "O -5.80 -1.32 12.56", "O -4.91 -3.68 13.05", "C -3.20 -1.34 13.82", "C -3.75 -1.03 15.22", "C -2.96 0.09 15.87", "F -1.60 -0.11 15.73", "F -3.23 1.29 15.22", "C -3.27 0.31 17.38", "F -4.64 0.39 17.52", "F -2.85 -0.80 18.06", "C -2.64 1.60 18.01", "F -1.34 1.72 17.61", "F -3.34 2.67 17.54", "C -2.65 1.62 19.58", "F -1.81 0.65 20.02", "F -3.92 1.35 20.02", "C -2.19 2.98 20.22", "F -2.96 3.99 19.71", "F -0.89 3.20 19.86", "C -2.32 3.04 21.79", "F -3.63 3.26 22.10", "F -1.94 1.85 22.34", "C -1.45 4.17 22.43", "F -1.62 5.33 21.72", "F -0.13 3.81 22.36", "C -1.76 4.48 23.92", "F -0.86 5.39 24.37", "F -3.00 5.00 24.07", "F -1.66 3.36 24.67", "H -5.76 -0.42 12.08", "H -4.24 -4.39 13.29", "H -2.25 -1.90 13.88", "H -2.94 -0.40 13.30", "H -3.70 -1.92 15.88", "H -4.80 -0.71 15.19"]}, "run_times": ["rev-vdW-DF2 relaxation of a molecule in VASP, with the learned potential PET-MAD-S choosing the steps, 2 runs (38 atoms): 879 to 1,079 s each on 32 vCPUs (AMD EPYC).", "single points of a molecule in VASP, in rev-vdW-DF2, optB88-vdW, BEEF-vdW (38 atoms): 2,614 s on 32 vCPUs (AMD EPYC).", "single points of a molecule in VASP, in r²SCAN+rVV10 (38 atoms): 759 s on 32 vCPUs (AMD EPYC).", "rev-vdW-DF2 relaxation of a molecule in VASP, with the learned potential PET-MAD-S choosing the steps (3 atoms): 206 s on 8 vCPUs (AMD EPYC).", "single points of a molecule in VASP, in rev-vdW-DF2, optB88-vdW, BEEF-vdW (3 atoms): 410 s on 8 vCPUs (AMD EPYC).", "single points of a molecule in VASP, in r²SCAN+rVV10 (3 atoms): 295 s on 8 vCPUs (AMD EPYC).", "search over packings with the learned potential PET-MAD-S and D3, 2 runs (115 to 133 atoms): 858 to 1,591 s each on 32 vCPUs (AMD EPYC, Intel Xeon).", "rev-vdW-DF2 relaxation in VASP, with the learned potential PET-MAD-S choosing the steps, 12 runs (62 to 133 atoms): 367 to 3,785 s each on 32 vCPUs (AMD EPYC, Intel Xeon).", "rev-vdW-DF2 relaxation in VASP, with the learned potential PET-MAD-S choosing the steps, 4 runs (27 to 45 atoms): 283 to 556 s each on 16 vCPUs (AMD EPYC).", "single points in VASP, in rev-vdW-DF2, optB88-vdW, BEEF-vdW, 4 runs (62 to 133 atoms): 416 to 1,551 s each on 32 vCPUs (AMD EPYC, Intel Xeon).", "single points in VASP, in r²SCAN+rVV10, 6 runs (27 to 133 atoms): 185 to 1,522 s each on 32 vCPUs (AMD EPYC, Intel Xeon).", "single points in VASP, in rev-vdW-DF2, with spin, 3 runs (62 to 133 atoms): 374 to 784 s each on 32 vCPUs (AMD EPYC, Intel Xeon).", "single points in VASP, in rev-vdW-DF2, optB88-vdW, BEEF-vdW, 2 runs (27 to 45 atoms): 284 to 518 s each on 16 vCPUs (Intel Xeon).", "search over packings with the learned potential PET-MAD-S and D3 (62 atoms): 453 s on 16 vCPUs (AMD EPYC)."]}